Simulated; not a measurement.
{"material": "P6₃/mmc MoS₂(0001) on P6₃/mmc K₃Bi(0001)", "family": "junctions of semiconductors and insulators", "design": {"substrate": "K3Bi", "film": "MoS2", "fit": 1}, "method": "One abrupt interface between two stoichiometric slabs in vacuum, at 0 K, with the film strained to the substrate. Indices are on the axes of each space group's standard setting. Each crystal was relaxed beforehand in r²SCAN+rVV10 in VASP. The learned potential PET-MAD ranked its faces and endings, and with D3 chose the arrangement, and but for magnetic metals and some other magnets set the film's thinning and inner displacements and each slab's far face, which DFT holds as they are. r²SCAN+rVV10 in our DFT code (PAW, 480 eV, dipole correction) relaxed up to 6 Å on each side of the interface, and the same atoms of each slab alone, for up to three pairs of endings. The values are those of the pair with the highest work of separation less the cost of its two cuts, which is the potential's less what the bare slabs gain in DFT. Band edges are those of the unstrained bulk crystals in HSE06, plus any spin–orbit shift, lined up by the atoms' potentials in each slab's middle, and followed to the interface along any field there. The spin–orbit shifts of K₃Bi are HSE06's own, on that build. They're how far the whole zone's edges move, against the mean potential, when the coupling is turned on. The spin–orbit shifts of MoS₂ are from r²SCAN in VASP.", "check_against_measurements": {"summary": "The valence offsets were compared with published measurements on 103 pairs, whatever face was measured, and the conduction offsets on 40, many of them derived from measured gaps. They were 0.91 and 0.93 eV off (root mean square). Half of the valence offsets were within 0.38 eV, but 19 missed by over 1 eV, and the worst by 3.9 eV. Sorted afterwards, those with a face that is said to be made neutral by a partly filled plane, or with a warning of a field, did no better than predicting no change, and those with a gap of over 6 eV were about 1.2 eV off. The work and the dipole are unchecked. About a fifth of the library was added after this comparison: most of its magnets, ordered alloys and semimetals, every crystal of over 24 atoms, and those with Pr, Nd or a noble gas.", "properties": {"valence offset": {"bar": "missed, with a mean error in a change of 0.92 eV, against a bar of 0.35 and 1.76 for predicting no change", "least_change_taken_as_resolved": "0.95 eV"}, "conduction offset": {"bar": "missed, with a mean error in a change of 0.70 eV, against a bar of 0.35 and 1.42 for predicting no change", "least_change_taken_as_resolved": "0.95 eV"}}}, "warnings": ["Nothing tests how far the two crystals would react in time, or whether this interface could be grown. Other faces, endings or oxygen contents can give very different values."], "caution": "Some of these results are doubtful; see the notes after them.", "substrate": {"formula": "K3Bi", "space_group": "P6_3/mmc", "lattice_lengths_A": [6.129, 6.129, 10.856], "face": "(0001)", "cells_in_the_ending": 1, "outer_planes_before_relaxing": "K, KBi at 1.8 Å", "on_the_relaxed_bare_face": "each element's outermost atom lies at a depth of 0.0 Å for K and 1.8 Å for Bi", "hse06_gap_eV": 0.06, "r2scan_rvv10_gap_without_spin_orbit_coupling_eV": 0.44, "spin_orbit_coupling_included": true, "bare_ionisation_energy_eV": 2.26, "bare_electron_affinity_eV": 2.2}, "film": {"formula": "MoS2", "space_group": "P6_3/mmc", "lattice_lengths_A": [3.175, 3.175, 12.402], "face": "(0001)", "cells_in_the_ending": 1, "outer_planes_before_relaxing": "S, Mo at 1.6 Å", "on_the_relaxed_bare_face": "each element's outermost atom lies at a depth of 0.0 Å for S and 1.6 Å for Mo", "note": "The lattice lengths are the unstrained crystal's, and the bare levels the strained film's.", "hse06_gap_eV": 1.45, "r2scan_rvv10_gap_without_spin_orbit_coupling_eV": 1.01, "spin_orbit_coupling_included": true, "bare_ionisation_energy_eV": 5.55, "bare_electron_affinity_eV": 4.11}, "fit": "4 cells of MoS₂(0001) on 1 of K₃Bi(0001), with [2-1-10] along [11-20], in 32.5 Å² and 68 atoms; the film is strained by −3.5% and −3.5% in the plane and +2.2% along its normal", "values": {"valence_offset_eV": -1.05, "conduction_offset_eV": 0.34, "work_of_separation_J_per_m2": 0.45, "shortest_distance_across_A": 3.13, "interface_dipole_eV": 2.24, "alignment": "straddling (type I), with the lower conduction edge in K₃Bi and the higher valence edge in K₃Bi"}, "standard_errors": {}, "definitions": {"valence_offset_eV": "The film's valence edge less the substrate's.", "conduction_offset_eV": "The film's conduction edge less the substrate's.", "work_of_separation_J_per_m2": "The energy to part the interface into two relaxed slabs, with the film still strained.", "shortest_distance_across_A": "The shortest distance between an atom of the substrate and one of the film.", "interface_dipole_eV": "How far joining raises the film's levels against the substrate's, from where a common vacuum level puts them."}, "search": ["the learned potential PET-MAD, with D3's dispersion, relaxed 32 placings, and has a work of separation of 0.61 J/m² for this one", "K₃Bi ends, before relaxing and in one cell of its face, in K, KBi at 1.8 Å", "MoS₂ ends, before relaxing and in one cell of its face, in S, Mo at 1.6 Å"], "other_endings": [], "bonding": "shortest distance across 3.13 Å (S–K, the film's atom first); contacts within 1.17 times their covalent radii and 0.7 Å of both atoms' shortest: S–K 9.2 per nm² at 3.13–3.16 Å", "structure": {"cell_A": [[6.129, 0.0, 0.0], [-3.064, 5.308, 0.0], [0.0, 0.0, 64.0]], "symbols": "K K Bi K K K Bi K K K Bi K K K Bi K K K Bi K S Mo S S Mo S S Mo S S Mo S S Mo S S Mo S S Mo S S Mo S S Mo S S Mo S S Mo S S Mo S S Mo S S Mo S S Mo S S Mo S", "substrate_atoms": 20, "positions_from_the_learned_potential_A": [[0.01, 3.54, 7.1], [0.01, 0.0, 8.94], [3.07, 1.77, 8.87], [-0.0, 3.54, 10.75], [3.06, 1.77, 12.55], [0.0, 0.0, 14.37], [-0.0, 3.54, 14.37], [3.06, 1.77, 16.18], [-0.0, 3.54, 17.98], [0.0, 0.0, 19.79], [3.06, 1.77, 19.79], [-0.0, 3.54, 21.61], [3.06, 1.77, 23.41], [0.0, 0.0, 25.22], [-0.0, 3.54, 25.22], [3.06, 1.77, 27.04], [-0.0, 3.54, 28.92], [3.08, 5.27, 31.64], [3.05, 1.74, 30.56], [0.04, 3.46, 32.37], [1.68, 0.73, 56.9], [3.21, 1.62, 55.31], [1.68, 0.73, 53.72], [3.22, 1.62, 50.68], [1.69, 0.73, 49.09], [3.22, 1.62, 47.5], [1.69, 0.73, 44.34], [3.22, 1.62, 42.75], [1.69, 0.73, 41.16], [3.23, 1.63, 38.15], [1.7, 0.75, 36.56], [3.23, 1.63, 34.96], [4.74, 0.73, 56.9], [0.14, 1.62, 55.31], [4.74, 0.73, 53.72], [0.16, 1.62, 50.68], [4.75, 0.73, 49.09], [0.16, 1.62, 47.5], [4.75, 0.73, 44.34], [0.16, 1.62, 42.75], [4.75, 0.73, 41.16], [0.16, 1.63, 38.15], [4.76, 0.74, 36.55], [0.17, 1.62, 34.97], [0.15, 3.39, 56.9], [1.68, 4.27, 55.31], [0.14, 3.39, 53.72], [1.69, 4.27, 50.68], [0.16, 3.39, 49.09], [1.69, 4.27, 47.5], [0.16, 3.39, 44.34], [1.69, 4.27, 42.75], [0.16, 3.39, 41.16], [1.69, 4.28, 38.15], [0.16, 3.4, 36.55], [1.7, 4.29, 34.97], [3.21, 3.39, 56.9], [-1.39, 4.27, 55.31], [3.21, 3.39, 53.72], [-1.38, 4.27, 50.68], [3.22, 3.39, 49.09], [-1.38, 4.27, 47.5], [3.22, 3.39, 44.34], [-1.38, 4.27, 42.75], [3.22, 3.39, 41.16], [-1.37, 4.28, 38.15], [3.22, 3.39, 36.55], [-1.38, 4.29, 34.98]], "relaxed_positions_A": [[0.01, 3.54, 7.1], [0.01, 0.0, 8.94], [3.07, 1.77, 8.87], [-0.0, 3.54, 10.75], [3.06, 1.77, 12.55], [0.0, 0.0, 14.37], [0.0, 3.54, 14.37], [3.06, 1.77, 16.18], [0.0, 3.54, 17.98], [0.0, 0.0, 19.79], [3.06, 1.77, 19.79], [0.0, 3.54, 21.61], [3.06, 1.77, 23.41], [0.0, 0.0, 25.22], [0.0, 3.54, 25.22], [3.06, 1.77, 27.04], [0.03, 3.52, 28.85], [3.15, 5.23, 31.58], [3.14, 1.7, 30.7], [0.11, 3.44, 32.3], [1.66, 0.76, 56.96], [3.19, 1.64, 55.37], [1.66, 0.76, 53.78], [3.2, 1.65, 50.74], [1.67, 0.76, 49.15], [3.2, 1.65, 47.56], [1.67, 0.76, 44.4], [3.2, 1.65, 42.81], [1.67, 0.76, 41.22], [3.2, 1.65, 38.11], [1.68, 0.77, 36.5], [3.2, 1.65, 34.88], [4.73, 0.76, 56.96], [0.13, 1.64, 55.37], [4.72, 0.76, 53.78], [0.14, 1.65, 50.74], [4.74, 0.76, 49.15], [0.14, 1.65, 47.56], [4.74, 0.76, 44.4], [0.14, 1.65, 42.81], [4.74, 0.76, 41.22], [0.14, 1.65, 38.09], [4.72, 0.77, 36.5], [0.14, 1.63, 34.9], [0.13, 3.41, 56.96], [1.66, 4.3, 55.37], [0.13, 3.41, 53.78], [1.67, 4.3, 50.74], [0.14, 3.41, 49.15], [1.67, 4.3, 47.56], [0.14, 3.41, 44.4], [1.67, 4.3, 42.81], [0.14, 3.41, 41.22], [1.66, 4.3, 38.09], [0.13, 3.42, 36.49], [1.68, 4.31, 34.9], [3.19, 3.41, 56.96], [-1.4, 4.3, 55.37], [3.19, 3.41, 53.78], [-1.39, 4.3, 50.74], [3.2, 3.41, 49.15], [-1.39, 4.3, 47.56], [3.2, 3.41, 44.4], [-1.39, 4.3, 42.81], [3.2, 3.41, 41.22], [-1.39, 4.3, 38.09], [3.2, 3.4, 36.5], [-1.41, 4.31, 34.9]], "largest_force_eV_per_A": 0.054}, "notes_on_the_results": {"warnings": ["Spin–orbit coupling may close or invert K₃Bi's gap, so its edges may be out by a few tenths of an eV.", "The joined cell has next to no gap in r²SCAN, so the offsets depend on how the states there are filled.", "The comparison with measurements had no search of the whole zone, and took every spin–orbit shift from r²SCAN, so it doesn't test how the edges of K₃Bi are found here."]}, "run_times": ["structure search with the learned potential PET-MAD and D3 (68 atoms): 123 s on 16 vCPUs (AMD EPYC).", "r²SCAN+rVV10 potentials and edges of a bulk crystal in our DFT code, 2 runs (6 to 8 atoms): 5 to 8 s each on 16 vCPUs (AMD EPYC, Intel Xeon).", "HSE06 band edges of a bulk crystal in our DFT code, 2 runs (6 to 8 atoms): 6 to 17 s each on 16 vCPUs (AMD EPYC).", "r²SCAN+rVV10 relaxation of a slab in our DFT code, 3 runs (20 to 68 atoms): 30 to 952 s each on 16 vCPUs (AMD EPYC, Intel Xeon).", "r²SCAN+rVV10 single point of a slab in our DFT code, 3 runs (20 to 68 atoms): 20 to 63 s each on 16 vCPUs (AMD EPYC, Intel Xeon).", "HSE06 band edges of K₃Bi, at listed points and over the zone, in our DFT code (8 atoms): 13 s on 16 vCPUs (Intel Xeon).", "HSE06 band edges of K₃Bi over the zone, without and with spin–orbit coupling, each started from r²SCAN, in our DFT code (8 atoms): 55 s on 16 vCPUs (Intel Xeon).", "HSE06 band edges of MoS₂, at listed points and over the zone, in our DFT code (6 atoms): 10 s on 16 vCPUs (AMD EPYC)."]}